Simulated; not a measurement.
{"series": "Wet etching by H₃O⁺ (hydrolysis), with 3 further water molecules: SiF₃ bound to a glass's dopant through O", "what_changes": "the group that leaves", "about": "These values are gathered from the members' own records, and the series may have further members that aren't given here. A pair of members is compared in the methods that have both. The methods disagree on it if two put it in opposite orders, each by more than any stated margin, and it's otherwise too close to tell if one is within that margin. Signs are counted likewise. A percentage is null where the mean size is within the margin. Agreement between methods doesn't show that they're right.", "quantities": [{"quantity": "the free-energy barrier at 25 °C, in kJ/mol, as the largest rise from the separate reactants, their complex or an intermediate", "methods_and_checks": ["Each cluster is a free molecule, whose name gives the bond that breaks after a dash, or as atoms 1 and 2 of its SMILES, and one step's rate isn't a film's etch rate. The functionals' values are def2-TZVPD single points by PySCF 2.15.1, in SMD water unless another continuum is named, on B3LYP-D4's structures, which a learned potential proposed, and with B3LYP-D4's vibrations. Any CCSD(T) is Psi4 1.11's DLPNO, with MP2's correction to the basis limit and ωB97M-V's solvation. The separate reactants are the cluster alone, and the etchant with its waters, each at 1 mol/L but for water, which is pure. Every method's barrier is along the path whose top is the lowest found by ωB97M-V, though it may start from a minimum beside that path, and every method's highest free energy is on that same path, which needn't be the lowest by the other methods. These calculations missed their check against measurements. ωB97M-V's barriers are 13 kJ/mol (17%) off on average for molecules in water, and order 49 of 53 clearly different pairs rightly, but its differences are about as far off as the measured ones are large. Against films' etch rates it's 27 kJ/mol (30%) off for Si, Ge and their compounds, and 44 (54%) too low for metals' oxides. It orders only 24 of 35 clear pairs of films rightly, and wrongly makes nitride faster than silica in dilute HF, and Ge slower than Si in H₂O₂.", {"for": ["SiF₃–OSi(OH)₃", "SiF₃–OB(OH)₂", "SiF₃–OPO(OH)₂", "SiF₃–OAs(OH)₂", "SiF₃–OGe(OH)₃", "SiF₃–OSO₂OH"], "about": "H₃O⁺ has to stay beside the bond, and one of its own few waters attacks, so its barrier is probably higher than in a bath. "}, "Water's own path also runs in such a bath, so a barrier above water's doesn't mean that this etchant slows the step."], "members": [{"member": "SiF₃–OSi(OH)₃", "note": "Associative.", "PBE0-D3(BJ)": 68.4, "r²SCAN-D4": 63.3, "LC-ωPBE-D3(BJ)": 72.7, "CCSD(T)": 83.1, "ωB97M-V in C-PCM": 83.0}, {"member": "SiF₃–OB(OH)₂", "note": "Associative.", "PBE0-D3(BJ)": 59.8, "r²SCAN-D4": 54.5, "LC-ωPBE-D3(BJ)": 64.2, "ωB97M-V in C-PCM": 79.3}, {"member": "SiF₃–OB(OH)₃⁻", "note": "Associative.", "ωB97M-V": 25.1, "PBE0-D3(BJ)": 28.3, "r²SCAN-D4": 22.6, "LC-ωPBE-D3(BJ)": 23.9, "ωB97M-V in C-PCM": 31.7}, {"member": "SiF₃–OPO(OH)₂", "note": "Associative.", "ωB97M-V": 35.6, "PBE0-D3(BJ)": 29.9, "r²SCAN-D4": 28.1, "LC-ωPBE-D3(BJ)": 36.2, "ωB97M-V in C-PCM": 37.9}, {"member": "SiF₃–OAs(OH)₂", "note": "Associative.", "PBE0-D3(BJ)": 52.7, "r²SCAN-D4": 47.7, "LC-ωPBE-D3(BJ)": 56.6, "ωB97M-V in C-PCM": 73.3}, {"member": "SiF₃–OGe(OH)₃", "note": "Associative.", "PBE0-D3(BJ)": 60.6, "r²SCAN-D4": 54.4, "LC-ωPBE-D3(BJ)": 64.6, "ωB97M-V in C-PCM": 80.0}, {"member": "SiF₃–OSO₂OH", "note": "Associative. Its record lists a doubt.", "ωB97M-V": 24.7, "PBE0-D3(BJ)": 31.3, "r²SCAN-D4": 27.2, "LC-ωPBE-D3(BJ)": 22.5, "ωB97M-V in C-PCM": 51.0}]}, {"quantity": "the path's highest free energy above the separate reactants at 25 °C, in kJ/mol", "methods_and_checks": ["Each cluster is a free molecule, whose name gives the bond that breaks after a dash, or as atoms 1 and 2 of its SMILES, and one step's rate isn't a film's etch rate. The functionals' values are def2-TZVPD single points by PySCF 2.15.1, in SMD water unless another continuum is named, on B3LYP-D4's structures, which a learned potential proposed, and with B3LYP-D4's vibrations. Any CCSD(T) is Psi4 1.11's DLPNO, with MP2's correction to the basis limit and ωB97M-V's solvation. The separate reactants are the cluster alone, and the etchant with its waters, each at 1 mol/L but for water, which is pure. Every method's barrier is along the path whose top is the lowest found by ωB97M-V, though it may start from a minimum beside that path, and every method's highest free energy is on that same path, which needn't be the lowest by the other methods. These calculations missed their check against measurements. ωB97M-V's barriers are 13 kJ/mol (17%) off on average for molecules in water, and order 49 of 53 clearly different pairs rightly, but its differences are about as far off as the measured ones are large. Against films' etch rates it's 27 kJ/mol (30%) off for Si, Ge and their compounds, and 44 (54%) too low for metals' oxides. It orders only 24 of 35 clear pairs of films rightly, and wrongly makes nitride faster than silica in dilute HF, and Ge slower than Si in H₂O₂.", {"for": ["SiF₃–OSi(OH)₃", "SiF₃–OB(OH)₂", "SiF₃–OPO(OH)₂", "SiF₃–OAs(OH)₂", "SiF₃–OGe(OH)₃", "SiF₃–OSO₂OH"], "about": "H₃O⁺ has to stay beside the bond, and one of its own few waters attacks, so its barrier is probably higher than in a bath. "}, "Water's own path also runs in such a bath, so a barrier above water's doesn't mean that this etchant slows the step."], "members": [{"member": "SiF₃–OSi(OH)₃", "PBE0-D3(BJ)": 68.4, "r²SCAN-D4": 63.3, "LC-ωPBE-D3(BJ)": 72.7, "CCSD(T)": 83.1, "ωB97M-V in C-PCM": 83.0}, {"member": "SiF₃–OB(OH)₂", "PBE0-D3(BJ)": 59.8, "r²SCAN-D4": 54.5, "LC-ωPBE-D3(BJ)": 64.2, "ωB97M-V in C-PCM": 79.3}, {"member": "SiF₃–OB(OH)₃⁻", "ωB97M-V": 20.9, "PBE0-D3(BJ)": 18.7, "r²SCAN-D4": 10.2, "LC-ωPBE-D3(BJ)": 21.0, "ωB97M-V in C-PCM": 9.2}, {"member": "SiF₃–OPO(OH)₂", "ωB97M-V": 26.8, "PBE0-D3(BJ)": 25.3, "r²SCAN-D4": 21.8, "LC-ωPBE-D3(BJ)": 29.0, "ωB97M-V in C-PCM": 37.9}, {"member": "SiF₃–OAs(OH)₂", "PBE0-D3(BJ)": 52.7, "r²SCAN-D4": 47.7, "LC-ωPBE-D3(BJ)": 56.6, "ωB97M-V in C-PCM": 73.3}, {"member": "SiF₃–OGe(OH)₃", "PBE0-D3(BJ)": 60.6, "r²SCAN-D4": 54.4, "LC-ωPBE-D3(BJ)": 64.6, "ωB97M-V in C-PCM": 80.0}, {"member": "SiF₃–OSO₂OH", "ωB97M-V": 17.2, "PBE0-D3(BJ)": 19.9, "r²SCAN-D4": 14.6, "LC-ωPBE-D3(BJ)": 16.5, "ωB97M-V in C-PCM": 51.0}]}]}